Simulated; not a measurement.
{"material": "I4/mmm Ba₄As₂O(110) on Cmce LaOS(110)", "family": "junctions of semiconductors and insulators", "design": {"substrate": "LaOS", "film": "Ba4As2O", "fit": 1}, "method": "One abrupt interface between two stoichiometric slabs in vacuum, at 0 K, with the film strained to the substrate. Indices are on the axes of each space group's standard setting. Each crystal was relaxed beforehand in r²SCAN+rVV10 in VASP. The learned potential PET-MAD ranked its faces and endings, and with D3 chose the arrangement, and but for magnetic metals and some other magnets set the film's thinning and inner displacements and each slab's far face, which DFT holds as they are. r²SCAN+rVV10 in our DFT code (PAW, 480 eV, dipole correction) relaxed up to 6 Å on each side of the interface, and the same atoms of each slab alone, for up to three pairs of endings. The values are those of the pair with the highest work of separation less the cost of its two cuts, which is the potential's less what the bare slabs gain in DFT. Band edges are those of the unstrained bulk crystals in HSE06, plus any spin–orbit shift from r²SCAN in VASP, lined up by the atoms' potentials in each slab's middle, and followed to the interface along any field there.", "check_against_measurements": {"summary": "The valence offsets were compared with published measurements on 103 pairs, whatever face was measured, and the conduction offsets on 40, many of them derived from measured gaps. They were 0.91 and 0.93 eV off (root mean square). Half of the valence offsets were within 0.38 eV, but 19 missed by over 1 eV, and the worst by 3.9 eV. Sorted afterwards, those with a face that is said to be made neutral by a partly filled plane, or with a warning of a field, did no better than predicting no change, and those with a gap of over 6 eV were about 1.2 eV off. The work and the dipole are unchecked. About a fifth of the library was added after this comparison: most of its magnets, ordered alloys and semimetals, every crystal of over 24 atoms, and those with Pr, Nd or a noble gas.", "properties": {"valence offset": {"bar": "missed, with a mean error in a change of 0.92 eV, against a bar of 0.35 and 1.76 for predicting no change", "least_change_taken_as_resolved": "0.95 eV"}, "conduction offset": {"bar": "missed, with a mean error in a change of 0.70 eV, against a bar of 0.35 and 1.42 for predicting no change", "least_change_taken_as_resolved": "0.95 eV"}}}, "known_limit": "Our DFT code often warns that a k-mesh, which is shifted off Γ, lacks the crystal's symmetry. For 107 bulk crystals with that warning, the HSE06 gaps were within 0.1 eV of VASP's. Its effect on the slabs is untested.", "warnings": ["Nothing tests how far the two crystals would react in time, or whether this interface could be grown. Other faces, endings or oxygen contents can give very different values."], "caution": "Some of these results are doubtful; see the notes after them.", "substrate": {"formula": "LaOS", "space_group": "Cmce", "lattice_lengths_A": [13.189, 5.927, 5.923], "face": "(110)", "cells_in_the_ending": 1, "outer_planes_before_relaxing": "LaS, O₂ at 0.9 Å, LaS at 1.6 Å, LaS at 2.8 Å", "on_the_relaxed_bare_face": "each element's outermost atom lies at a depth of 0.0 Å for S, 0.3 Å for La and 1.0 Å for O", "hse06_gap_eV": 2.51, "r2scan_rvv10_gap_without_spin_orbit_coupling_eV": 1.82, "spin_orbit_coupling_included": true, "bare_ionisation_energy_eV": 3.76, "bare_electron_affinity_eV": 1.25}, "film": {"formula": "Ba4As2O", "space_group": "I4/mmm", "lattice_lengths_A": [5.136, 5.136, 17.242], "face": "(110)", "cells_in_the_ending": 1, "outer_planes_before_relaxing": "Ba, Ba₂As₂O at 1.8 Å (the cut goes through a plane of Ba₂, and leaves it partly filled, with Ba)", "on_the_relaxed_bare_face": "each element's outermost atom lies at a depth of 0.0 Å for Ba, 1.4 Å for O and 1.8 Å for As", "note": "The lattice lengths are the unstrained crystal's, and the bare levels the strained film's.", "hse06_gap_eV": 1.13, "r2scan_rvv10_gap_without_spin_orbit_coupling_eV": 0.94, "spin_orbit_coupling_included": true, "bare_ionisation_energy_eV": 2.34, "bare_electron_affinity_eV": 1.2}, "fit": "2 cells of Ba₄As₂O(110) on 3 of LaOS(110), with [1-10] along [1-10], in 128.5 Å² and 224 atoms; the film is strained by +3.0% and −0.5% in the plane and −0.5% along its normal", "values": {"valence_offset_eV": 1.32, "conduction_offset_eV": -0.06, "work_of_separation_J_per_m2": 1.21, "shortest_distance_across_A": 2.22, "interface_dipole_eV": -0.1, "alignment": "between types I and II, as the two conduction edges are nearly level"}, "standard_errors": {}, "definitions": {"valence_offset_eV": "The film's valence edge less the substrate's.", "conduction_offset_eV": "The film's conduction edge less the substrate's.", "work_of_separation_J_per_m2": "The energy to part the interface into two relaxed slabs, with the film still strained.", "shortest_distance_across_A": "The shortest distance between an atom of the substrate and one of the film.", "interface_dipole_eV": "How far joining raises the film's levels against the substrate's, from where a common vacuum level puts them."}, "search": ["the learned potential PET-MAD, with D3's dispersion, relaxed 32 placings, and has a work of separation of 1.26 J/m² for this one", "LaOS ends, before relaxing and in one cell of its face, in LaS, O₂ at 0.9 Å, LaS at 1.6 Å, LaS at 2.8 Å", "Ba₄As₂O ends, before relaxing and in one cell of its face, in Ba, Ba₂As₂O at 1.8 Å (the cut goes through a plane of Ba₂, and leaves it partly filled, with Ba)"], "other_endings": [], "bonding": "shortest distance across 2.22 Å (O–La, the film's atom first); contacts within 1.17 times their covalent radii and 0.7 Å of both atoms' shortest: O–La 0.8 per nm² at 2.22 Å, As–S 0.8 per nm² at 2.32 Å, Ba–O 4.7 per nm² at 2.57–2.75 Å, Ba–S 3.1 per nm² at 3.00–3.31 Å, As–La 1.6 per nm² at 3.03–3.04 Å", "structure": {"cell_A": [[0.0, 7.23, 0.0], [-17.768, 0.0, 0.0], [0.0, 0.0, 57.6]], "symbols": "La S O O S La La S O O S La La S O O S La La S O O S La La S O O S La La S O O S La La S O O S La La S O O S La La S O O S La La S O O S La La S O O S La La S O O S La La S O O S La La S O O S La La S O O S La La S O O S La La S O O S La La S O O S La La S O O S La La S O O S La La S O O S La Ba Ba Ba As As O Ba Ba Ba Ba As As O Ba Ba Ba Ba As As O Ba Ba Ba Ba As As O Ba Ba Ba Ba As As O Ba Ba Ba Ba As As O Ba Ba Ba Ba As As O Ba Ba Ba Ba As As O Ba Ba Ba Ba As As O Ba Ba Ba Ba As As O Ba Ba Ba Ba As As O Ba Ba Ba Ba As As O Ba Ba Ba Ba As As O Ba Ba Ba Ba As As O Ba", "substrate_atoms": 126, "positions_from_the_learned_potential_A": [[-11.84, 5.3, 7.27], [-8.02, 0.26, 6.93], [-7.3, 3.82, 7.93], [-10.49, 3.75, 8.0], [-9.52, 7.08, 8.36], [-11.88, 2.02, 8.7], [-8.89, 4.14, 9.61], [-6.63, 6.43, 9.86], [-7.41, 2.46, 10.49], [-10.38, 2.42, 10.56], [-11.07, 5.77, 11.2], [-8.89, 0.78, 11.38], [-11.85, 2.92, 12.34], [-8.14, 5.16, 12.54], [-7.4, 1.26, 13.18], [-10.36, 1.23, 13.24], [-9.62, 4.56, 13.89], [-11.85, 6.79, 14.08], [-8.88, 1.71, 15.04], [-6.66, 3.95, 15.24], [-7.4, 0.04, 15.88], [-10.36, 0.02, 15.94], [-11.1, 3.34, 16.59], [-8.88, 5.58, 16.78], [-11.85, 0.49, 17.75], [-8.14, 2.73, 17.94], [-7.4, 6.06, 18.59], [-10.36, 6.03, 18.65], [-9.62, 2.13, 19.29], [-11.85, 4.37, 19.49], [-8.88, 6.58, 20.39], [-6.68, 1.57, 20.63], [-7.37, 4.96, 21.28], [-10.37, 4.9, 21.27], [-10.97, 0.94, 22.01], [-8.89, 3.3, 22.15], [-11.92, 5.39, 23.03], [-8.1, 0.51, 23.34], [-7.42, 3.94, 23.94], [-10.45, 3.79, 23.89], [-9.2, 0.47, 25.13], [-11.78, 2.08, 24.67], [-5.91, 5.3, 7.27], [-2.09, 0.26, 6.93], [-1.38, 3.82, 7.93], [-4.57, 3.75, 8.0], [-3.6, 7.08, 8.36], [-5.96, 2.02, 8.7], [-2.97, 4.14, 9.61], [-0.71, 6.43, 9.86], [-1.49, 2.46, 10.49], [-4.45, 2.42, 10.56], [-5.14, 5.77, 11.2], [-2.97, 0.78, 11.38], [-5.92, 2.92, 12.34], [-2.22, 5.16, 12.54], [-1.48, 1.26, 13.18], [-4.44, 1.23, 13.24], [-3.7, 4.56, 13.89], [-5.92, 6.79, 14.08], [-2.96, 1.71, 15.04], [-0.74, 3.95, 15.24], [-1.48, 0.04, 15.88], [-4.44, 0.02, 15.94], [-5.18, 3.34, 16.59], [-2.96, 5.58, 16.78], [-5.92, 0.49, 17.75], [-2.22, 2.73, 17.94], [-1.48, 6.06, 18.59], [-4.44, 6.03, 18.65], [-3.7, 2.13, 19.29], [-5.92, 4.37, 19.49], [-2.95, 6.54, 20.43], [-0.64, 1.43, 20.84], [-1.48, 4.85, 21.32], [-4.42, 4.87, 21.34], [-5.13, 1.03, 21.97], [-2.98, 3.16, 22.23], [-5.87, 5.51, 23.05], [-2.47, 0.21, 23.63], [-1.43, 3.54, 23.95], [-4.52, 3.8, 24.04], [-4.02, 0.28, 25.06], [-6.14, 2.27, 24.72], [-17.76, 5.3, 7.27], [-13.94, 0.26, 6.93], [-13.22, 3.82, 7.93], [-16.41, 3.75, 8.0], [-15.44, 7.08, 8.36], [-0.04, 2.02, 8.7], [-14.81, 4.14, 9.61], [-12.56, 6.43, 9.86], [-13.33, 2.46, 10.49], [-16.3, 2.42, 10.56], [-16.99, 5.77, 11.2], [-14.82, 0.78, 11.38], [0.0, 2.92, 12.34], [-14.07, 5.16, 12.54], [-13.33, 1.26, 13.18], [-16.29, 1.23, 13.24], [-15.55, 4.56, 13.89], [0.0, 6.79, 14.08], [-14.81, 1.71, 15.04], [-12.59, 3.95, 15.24], [-13.33, 0.04, 15.88], [-16.29, 0.02, 15.94], [-17.03, 3.34, 16.59], [-14.81, 5.58, 16.78], [0.0, 0.49, 17.75], [-14.07, 2.73, 17.94], [-13.33, 6.06, 18.59], [-16.29, 6.03, 18.65], [-15.55, 2.13, 19.29], [0.0, 4.37, 19.49], [-14.84, 6.49, 20.41], [-12.66, 1.44, 20.81], [-13.38, 4.84, 21.28], [-16.28, 4.76, 21.38], [-16.94, 0.78, 22.24], [-14.87, 3.09, 22.25], [-17.73, 5.19, 23.15], [-13.58, 7.05, 24.69], [-13.32, 3.6, 23.9], [-16.36, 3.49, 24.13], [-17.42, 6.21, 26.06], [-0.24, 1.98, 25.18], [-0.47, 4.94, 50.67], [-3.89, 2.7, 48.81], [-6.48, 6.27, 48.9], [-7.02, 2.64, 48.88], [-3.06, 6.11, 48.87], [-0.14, 3.04, 49.25], [-0.64, 0.8, 47.7], [-0.66, 4.38, 47.14], [-3.85, 6.4, 45.49], [-6.54, 2.79, 45.45], [-7.12, 6.33, 45.45], [-3.09, 2.68, 45.52], [-0.38, 6.41, 45.6], [-0.69, 4.56, 43.75], [-0.69, 0.94, 43.76], [-3.83, 2.78, 41.95], [-6.44, 6.34, 41.95], [-7.15, 2.73, 41.95], [-3.11, 6.39, 41.95], [-0.68, 2.75, 41.95], [-0.69, 0.94, 40.14], [-0.69, 4.56, 40.15], [-3.83, 6.4, 38.34], [-6.44, 2.72, 38.34], [-7.15, 6.35, 38.34], [-3.11, 2.78, 38.34], [-0.68, 6.36, 38.34], [-0.69, 4.56, 36.53], [-0.69, 0.94, 36.53], [-3.83, 2.78, 34.73], [-6.44, 6.34, 34.73], [-7.15, 2.73, 34.73], [-3.11, 6.39, 34.72], [-0.68, 2.75, 34.73], [-0.69, 0.94, 32.92], [-0.69, 4.56, 32.92], [-3.92, 6.21, 31.51], [-6.53, 2.73, 31.24], [-7.17, 6.35, 31.38], [-3.08, 2.69, 31.42], [-0.17, 6.38, 31.03], [-0.33, 4.72, 28.94], [-0.59, 1.07, 29.37], [-3.6, 2.22, 28.19], [-6.39, 6.18, 28.14], [-6.65, 2.86, 27.66], [-3.12, 6.24, 28.56], [-1.22, 2.77, 27.03], [-2.74, 4.86, 25.74], [-9.36, 1.33, 50.67], [-12.77, 6.31, 48.81], [-15.36, 2.65, 48.9], [-15.91, 6.26, 48.88], [-11.94, 2.49, 48.87], [-9.03, 6.65, 49.25], [-9.52, 4.41, 47.7], [-9.54, 0.77, 47.14], [-12.74, 2.79, 45.49], [-15.43, 6.4, 45.45], [-16.01, 2.71, 45.45], [-11.98, 6.29, 45.52], [-9.26, 2.8, 45.6], [-9.58, 0.94, 43.75], [-9.57, 4.56, 43.76], [-12.71, 6.4, 41.95], [-15.32, 2.72, 41.95], [-16.03, 6.35, 41.95], [-12.0, 2.78, 41.95], [-9.57, 6.36, 41.95], [-9.58, 4.56, 40.14], [-9.57, 0.94, 40.15], [-12.71, 2.78, 38.34], [-15.32, 6.34, 38.34], [-16.03, 2.73, 38.34], [-12.0, 6.39, 38.34], [-9.57, 2.75, 38.34], [-9.58, 0.94, 36.53], [-9.57, 4.56, 36.53], [-12.71, 6.4, 34.73], [-15.32, 2.72, 34.73], [-16.03, 6.35, 34.73], [-12.0, 2.78, 34.72], [-9.57, 6.36, 34.73], [-9.58, 4.56, 32.92], [-9.57, 0.94, 32.92], [-12.91, 2.75, 31.03], [-15.4, 6.35, 31.35], [-16.07, 2.76, 31.35], [-12.05, 6.58, 31.16], [-9.15, 2.74, 31.06], [-9.29, 1.27, 28.79], [-9.86, 4.77, 29.56], [-12.85, 7.03, 27.78], [-14.78, 4.35, 25.9], [-16.01, 7.21, 27.59], [-11.95, 3.03, 27.61], [-8.92, 6.21, 27.91], [-9.07, 4.63, 25.9]], "relaxed_positions_A": [[-11.84, 5.3, 7.27], [-8.02, 0.26, 6.93], [-7.3, 3.82, 7.93], [-10.49, 3.75, 8.0], [-9.52, 7.08, 8.36], [-11.88, 2.02, 8.7], [-8.89, 4.14, 9.61], [-6.63, 6.43, 9.86], [-7.41, 2.46, 10.49], [-10.38, 2.42, 10.56], [-11.07, 5.77, 11.2], [-8.89, 0.78, 11.38], [-11.85, 2.92, 12.34], [-8.14, 5.16, 12.54], [-7.4, 1.26, 13.18], [-10.36, 1.23, 13.24], [-9.62, 4.56, 13.89], [-11.85, 6.79, 14.08], [-8.88, 1.71, 15.04], [-6.66, 3.95, 15.24], [-7.4, 0.04, 15.88], [-10.36, 0.02, 15.94], [-11.1, 3.34, 16.59], [-8.88, 5.58, 16.78], [-11.85, 0.49, 17.75], [-8.14, 2.73, 17.94], [-7.4, 6.06, 18.59], [-10.36, 6.03, 18.65], [-9.62, 2.13, 19.29], [-11.85, 4.37, 19.49], [-8.88, 6.56, 20.42], [-6.66, 1.55, 20.63], [-7.37, 4.94, 21.27], [-10.37, 4.88, 21.27], [-10.99, 0.93, 22.0], [-8.88, 3.28, 22.19], [-11.92, 5.35, 23.07], [-8.12, 0.48, 23.32], [-7.42, 3.92, 23.95], [-10.44, 3.78, 23.91], [-9.16, 0.47, 25.15], [-11.78, 2.07, 24.73], [-5.91, 5.3, 7.27], [-2.09, 0.26, 6.93], [-1.38, 3.82, 7.93], [-4.57, 3.75, 8.0], [-3.6, 7.08, 8.36], [-5.96, 2.02, 8.7], [-2.97, 4.14, 9.61], [-0.71, 6.43, 9.86], [-1.49, 2.46, 10.49], [-4.45, 2.42, 10.56], [-5.14, 5.77, 11.2], [-2.97, 0.78, 11.38], [-5.92, 2.92, 12.34], [-2.22, 5.16, 12.54], [-1.48, 1.26, 13.18], [-4.44, 1.23, 13.24], [-3.7, 4.56, 13.89], [-5.92, 6.79, 14.08], [-2.96, 1.71, 15.04], [-0.74, 3.95, 15.24], [-1.48, 0.04, 15.88], [-4.44, 0.02, 15.94], [-5.18, 3.34, 16.59], [-2.96, 5.58, 16.78], [-5.92, 0.49, 17.75], [-2.22, 2.73, 17.94], [-1.48, 6.06, 18.59], [-4.44, 6.03, 18.65], [-3.7, 2.13, 19.29], [-5.92, 4.37, 19.49], [-2.95, 6.51, 20.46], [-0.59, 1.42, 20.82], [-1.48, 4.83, 21.29], [-4.44, 4.85, 21.34], [-5.13, 1.0, 21.95], [-2.99, 3.15, 22.27], [-5.87, 5.46, 23.09], [-2.47, 0.18, 23.54], [-1.44, 3.53, 23.95], [-4.53, 3.77, 24.05], [-4.01, 0.22, 25.06], [-6.14, 2.25, 24.79], [-17.76, 5.3, 7.27], [-13.94, 0.26, 6.93], [-13.22, 3.82, 7.93], [-16.41, 3.75, 8.0], [-15.44, 7.08, 8.36], [-0.04, 2.02, 8.7], [-14.81, 4.14, 9.61], [-12.56, 6.43, 9.86], [-13.33, 2.46, 10.49], [-16.3, 2.42, 10.56], [-16.99, 5.77, 11.2], [-14.82, 0.78, 11.38], [0.0, 2.92, 12.34], [-14.07, 5.16, 12.54], [-13.33, 1.26, 13.18], [-16.29, 1.23, 13.24], [-15.55, 4.56, 13.89], [0.0, 6.79, 14.08], [-14.81, 1.71, 15.04], [-12.59, 3.95, 15.24], [-13.33, 0.04, 15.88], [-16.29, 0.02, 15.94], [-17.03, 3.34, 16.59], [-14.81, 5.58, 16.78], [0.0, 0.49, 17.75], [-14.07, 2.73, 17.94], [-13.33, 6.06, 18.59], [-16.29, 6.03, 18.65], [-15.55, 2.13, 19.29], [0.0, 4.37, 19.49], [-14.84, 6.47, 20.44], [-12.65, 1.44, 20.81], [-13.37, 4.85, 21.28], [-16.29, 4.77, 21.37], [-16.93, 0.78, 22.23], [-14.87, 3.1, 22.3], [-17.74, 5.16, 23.18], [-13.6, 7.06, 24.65], [-13.31, 3.58, 23.92], [-16.35, 3.48, 24.12], [-17.44, 6.23, 26.0], [-0.25, 1.95, 25.2], [-0.48, 4.99, 50.73], [-3.89, 2.74, 48.87], [-6.48, 6.32, 48.96], [-7.02, 2.69, 48.94], [-3.06, 6.15, 48.93], [-0.15, 3.08, 49.31], [-0.64, 0.84, 47.76], [-0.66, 4.43, 47.2], [-3.86, 6.45, 45.55], [-6.55, 2.83, 45.51], [-7.13, 6.37, 45.51], [-3.09, 2.73, 45.58], [-0.38, 6.46, 45.66], [-0.7, 4.6, 43.81], [-0.69, 0.99, 43.82], [-3.83, 2.83, 42.01], [-6.44, 6.38, 42.01], [-7.15, 2.78, 42.01], [-3.12, 6.44, 42.01], [-0.68, 2.79, 42.01], [-0.7, 0.99, 40.2], [-0.69, 4.6, 40.21], [-3.83, 6.45, 38.4], [-6.44, 2.77, 38.4], [-7.15, 6.4, 38.4], [-3.12, 2.82, 38.4], [-0.68, 6.41, 38.4], [-0.7, 4.6, 36.59], [-0.69, 0.99, 36.59], [-3.83, 2.83, 34.79], [-6.44, 6.38, 34.78], [-7.15, 2.78, 34.78], [-3.12, 6.44, 34.78], [-0.68, 2.79, 34.79], [-0.7, 0.99, 32.98], [-0.69, 4.6, 32.98], [-3.9, 6.25, 31.54], [-6.55, 2.75, 31.34], [-7.18, 6.4, 31.39], [-3.07, 2.77, 31.45], [-0.18, 6.41, 31.04], [-0.36, 4.78, 29.01], [-0.55, 1.14, 29.41], [-3.6, 2.3, 28.29], [-6.4, 6.2, 28.21], [-6.67, 2.91, 27.69], [-3.16, 6.35, 28.52], [-1.2, 2.79, 27.03], [-2.72, 4.84, 25.82], [-9.36, 1.37, 50.73], [-12.77, 6.36, 48.87], [-15.37, 2.7, 48.96], [-15.91, 6.3, 48.94], [-11.94, 2.54, 48.93], [-9.03, 6.7, 49.31], [-9.52, 4.46, 47.76], [-9.54, 0.81, 47.2], [-12.74, 2.84, 45.55], [-15.43, 6.45, 45.51], [-16.01, 2.76, 45.51], [-11.98, 6.34, 45.58], [-9.26, 2.84, 45.66], [-9.58, 0.99, 43.81], [-9.58, 4.6, 43.82], [-12.72, 6.45, 42.01], [-15.32, 2.77, 42.01], [-16.04, 6.4, 42.01], [-12.0, 2.82, 42.01], [-9.57, 6.41, 42.01], [-9.58, 4.6, 40.2], [-9.58, 0.99, 40.21], [-12.72, 2.83, 38.4], [-15.32, 6.38, 38.4], [-16.04, 2.78, 38.4], [-12.0, 6.44, 38.4], [-9.57, 2.79, 38.4], [-9.58, 0.99, 36.59], [-9.58, 4.6, 36.59], [-12.72, 6.45, 34.79], [-15.32, 2.77, 34.78], [-16.04, 6.4, 34.78], [-12.0, 2.82, 34.78], [-9.57, 6.41, 34.79], [-9.58, 4.6, 32.98], [-9.58, 0.99, 32.98], [-12.88, 2.77, 31.14], [-15.43, 6.36, 31.45], [-16.05, 2.82, 31.34], [-12.07, 6.64, 31.16], [-9.15, 2.77, 31.11], [-9.27, 1.28, 28.9], [-9.85, 4.79, 29.62], [-12.81, 7.04, 27.86], [-14.8, 4.37, 25.97], [-16.01, 7.14, 27.59], [-11.95, 3.05, 27.6], [-8.99, 6.25, 27.92], [-9.08, 4.62, 25.97]], "largest_force_eV_per_A": 0.07}, "notes_on_the_results": {"warnings": ["Ba₄As₂O's bare levels, and so the dipole, are those of its partly filled plane, and may be far from a real surface's. So may the line-up, where the crystals hardly bond.", "The joined cell has rearranged, moving an atom of S in LaOS by 2.4 Å and an atom of Ba in Ba₄As₂O by 3.7 Å, and another search could end elsewhere.", "The crystals have begun to react or mix, and the values include that. These atoms have lost at least half of their shortest bonds to their own crystal, and are bonded to the other: 1 S of LaOS (from S to Ba) and 1 S of LaOS (from S to As).", "In the joined cell, through much of the slab of Ba₄As₂O, some distances between neighbours have changed by about 0.4 Å beyond any strain, so it may no longer have the structure that is named."]}, "run_times": ["structure search with the learned potential PET-MAD and D3 (224 atoms): 597 s on 16 vCPUs (AMD EPYC).", "r²SCAN+rVV10 potentials and edges of a bulk crystal in our DFT code, 2 runs (7 to 12 atoms): 6 to 8 s each on 16 vCPUs (AMD EPYC).", "HSE06 band edges of a bulk crystal in our DFT code, 2 runs (7 to 12 atoms): 10 to 12 s each on 16 vCPUs (AMD EPYC).", "r²SCAN+rVV10 relaxation of a slab in our DFT code, 3 runs (98 to 224 atoms): 140 to 1,709 s each on 16 vCPUs (Intel Xeon).", "r²SCAN+rVV10 single point of a slab in our DFT code (224 atoms): 349 s on 60 vCPUs (Intel Xeon).", "r²SCAN+rVV10 single point of a slab in our DFT code, 2 runs (98 to 126 atoms): 142 to 169 s each on 16 vCPUs (Intel Xeon)."]}